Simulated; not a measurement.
{"material": "I4/m Ga₂Te₅(100) on I4/mmm Nd₂O₂Te(101)", "family": "junctions of semiconductors and insulators", "design": {"substrate": "Nd2O2Te", "film": "Ga2Te5", "fit": 1}, "method": "One abrupt interface between two stoichiometric slabs in vacuum, at 0 K, with the film strained to the substrate. Indices are on the axes of each space group's standard setting. Each crystal was relaxed beforehand in r²SCAN+rVV10 in VASP. The learned potential PET-MAD ranked its faces and endings, and with D3 chose the arrangement, and but for magnetic metals and some other magnets set the film's thinning and inner displacements and each slab's far face, which DFT holds as they are. r²SCAN+rVV10 in our DFT code (PAW, 480 eV, dipole correction) relaxed up to 6 Å on each side of the interface, and the same atoms of each slab alone, for up to three pairs of endings. The values are those of the pair with the highest work of separation less the cost of its two cuts, which is the potential's less what the bare slabs gain in DFT. Band edges are those of the unstrained bulk crystals in HSE06, plus any spin–orbit shift from r²SCAN in VASP, lined up by the atoms' potentials in each slab's middle, and followed to the interface along any field there.", "check_against_measurements": {"summary": "The valence offsets were compared with published measurements on 103 pairs, whatever face was measured, and the conduction offsets on 40, many of them derived from measured gaps. They were 0.91 and 0.93 eV off (root mean square). Half of the valence offsets were within 0.38 eV, but 19 missed by over 1 eV, and the worst by 3.9 eV. Sorted afterwards, those with a face that is said to be made neutral by a partly filled plane, or with a warning of a field, did no better than predicting no change, and those with a gap of over 6 eV were about 1.2 eV off. The work and the dipole are unchecked. About a fifth of the library was added after this comparison: most of its magnets, ordered alloys and semimetals, every crystal of over 24 atoms, and those with Pr, Nd or a noble gas.", "properties": {"valence offset": {"bar": "missed, with a mean error in a change of 0.92 eV, against a bar of 0.35 and 1.76 for predicting no change", "least_change_taken_as_resolved": "0.95 eV"}, "conduction offset": {"bar": "missed, with a mean error in a change of 0.70 eV, against a bar of 0.35 and 1.42 for predicting no change", "least_change_taken_as_resolved": "0.95 eV"}}}, "warnings": ["The 4f electrons of Nd are held in the core, as for a trivalent atom, by pslibrary's PAW files with an added f projector that was set by agreement with VASP.", "In real Nd₂O₂Te, 4f levels can lie inside this gap, which may then be narrower, and neither code has them.", "Nothing tests how far the two crystals would react in time, or whether this interface could be grown. Other faces, endings or oxygen contents can give very different values."], "caution": "Some of these results are doubtful; see the notes after them.", "substrate": {"formula": "Nd2O2Te", "space_group": "I4/mmm", "lattice_lengths_A": [4.046, 4.046, 12.863], "face": "(101)", "cells_in_the_ending": 1, "outer_planes_before_relaxing": "Nd, O at 0.3 Å, Te at 1.3 Å, O at 2.3 Å", "on_the_relaxed_bare_face": "each element's outermost atom lies at a depth of 0.0 Å for Nd, 0.0 Å for O and 1.1 Å for Te", "hse06_gap_eV": 2.17, "r2scan_rvv10_gap_without_spin_orbit_coupling_eV": 1.97, "spin_orbit_coupling_included": true, "bare_ionisation_energy_eV": 3.17, "bare_electron_affinity_eV": 1.0}, "film": {"formula": "Ga2Te5", "space_group": "I4/m", "lattice_lengths_A": [8.016, 8.016, 6.861], "face": "(100)", "cells_in_the_ending": 1, "outer_planes_before_relaxing": "Te₂, Ga₂Te at 1.5 Å, Te₂ at 2.9 Å", "on_the_relaxed_bare_face": "each element's outermost atom lies at a depth of 0.0 Å for Te and 1.4 Å for Ga", "note": "The lattice lengths are the unstrained crystal's, and the bare levels the strained film's.", "hse06_gap_eV": 1.5, "r2scan_rvv10_gap_without_spin_orbit_coupling_eV": 1.18, "spin_orbit_coupling_included": true, "bare_ionisation_energy_eV": 5.88, "bare_electron_affinity_eV": 4.38}, "fit": "2 cells of Ga₂Te₅(100) on 4 of Nd₂O₂Te(101), with [010] along [010], in 109.1 Å² and 184 atoms; the film is strained by +0.9% and −1.7% in the plane and +0.5% along its normal", "values": {"valence_offset_eV": -1.35, "conduction_offset_eV": -2.02, "work_of_separation_J_per_m2": 0.37, "shortest_distance_across_A": 3.29, "interface_dipole_eV": 1.36, "alignment": "staggered (type II), with the lower conduction edge in Ga₂Te₅ and the higher valence edge in Nd₂O₂Te"}, "standard_errors": {"valence_offset_eV": 0.2, "conduction_offset_eV": 0.2, "interface_dipole_eV": 0.2}, "definitions": {"valence_offset_eV": "The film's valence edge less the substrate's.", "conduction_offset_eV": "The film's conduction edge less the substrate's.", "work_of_separation_J_per_m2": "The energy to part the interface into two relaxed slabs, with the film still strained.", "shortest_distance_across_A": "The shortest distance between an atom of the substrate and one of the film.", "interface_dipole_eV": "How far joining raises the film's levels against the substrate's, from where a common vacuum level puts them.", "standard_errors": "Rough allowances for tied endings, a field in a slab, charge in r²SCAN's bands or a semimetal's gap on the k-mesh. They aren't statistical, and leave out the method's own error."}, "search": ["the learned potential PET-MAD, with D3's dispersion, relaxed 32 placings, and has a work of separation of 0.51 J/m² for this one", "Nd₂O₂Te ends, before relaxing and in one cell of its face, in Nd, O at 0.3 Å, Te at 1.3 Å, O at 2.3 Å", "Ga₂Te₅ ends, before relaxing and in one cell of its face, in Te₂, Ga₂Te at 1.5 Å, Te₂ at 2.9 Å", "the potential has no spin, and was given La in place of Nd"], "other_endings": [], "bonding": "shortest distance across 3.29 Å (Te–Nd, the film's atom first); contacts within 1.17 times their covalent radii and 0.7 Å of both atoms' shortest: Te–Nd 3.7 per nm² at 3.29–3.74 Å", "structure": {"cell_A": [[-8.091, 0.0, 0.0], [0.0, -13.484, 0.0], [0.0, 0.0, 57.6]], "symbols": "Nd O Te O Nd Nd O Te O Nd Nd O Te O Nd Nd O Te O Nd Nd O Te O Nd Nd O Te O Nd Nd O Te O Nd Nd O Te O Nd Nd O Te O Nd Nd O Te O Nd Nd O Te O Nd Nd O Te O Nd Nd O Te O Nd Nd O Te O Nd Nd O Te O Nd Nd O Te O Nd Nd O Te O Nd Nd O Te O Nd Nd O Te O Nd Nd O Te O Nd Te Te Ga Ga Te Te Te Te Te Ga Ga Te Te Te Te Te Ga Ga Te Te Te Te Te Ga Ga Te Te Te Te Te Ga Ga Te Te Te Te Te Ga Ga Te Te Te Te Te Ga Ga Te Te Te Te Te Ga Ga Te Te Te Te Te Ga Ga Te Te Te Te Te Ga Ga Te Te Te Te Te Ga Ga Te Te Te Te Te Ga Ga Te Te Te", "substrate_atoms": 100, "positions_from_the_learned_potential_A": [[-6.07, -6.32, 6.9], [-4.05, -5.31, 7.04], [-6.07, -2.01, 7.98], [-6.07, -5.63, 9.02], [-4.05, -4.45, 9.29], [-4.05, -0.62, 10.66], [-4.05, -6.17, 10.97], [-6.07, -3.1, 11.99], [-4.05, -0.03, 12.95], [-4.05, -5.66, 13.3], [-4.05, -1.75, 14.53], [-6.07, -0.64, 14.88], [-6.07, -4.31, 15.85], [-4.05, -1.25, 16.81], [-6.07, -0.14, 17.16], [-4.05, -2.97, 18.39], [-6.07, -1.85, 18.74], [-6.07, -5.53, 19.71], [-4.05, -2.46, 20.71], [-6.07, -1.29, 21.06], [-4.05, -4.17, 22.45], [-6.07, -2.99, 22.68], [-6.08, -6.66, 23.66], [-4.06, -3.35, 24.62], [-6.07, -2.3, 24.89], [-2.02, -6.32, 6.9], [-8.09, -5.31, 7.04], [-2.02, -2.01, 7.98], [-2.02, -5.63, 9.02], [-8.09, -4.45, 9.29], [-0.0, -0.62, 10.66], [-8.09, -6.17, 10.97], [-2.02, -3.1, 11.99], [0.0, -0.03, 12.95], [-0.0, -5.66, 13.3], [-8.09, -1.75, 14.53], [-2.02, -0.64, 14.88], [-2.02, -4.31, 15.85], [0.0, -1.25, 16.81], [-2.02, -0.14, 17.16], [-8.09, -2.97, 18.39], [-2.02, -1.85, 18.74], [-2.02, -5.53, 19.71], [-0.0, -2.46, 20.72], [-2.03, -1.3, 21.08], [-0.01, -4.15, 22.47], [-2.03, -2.99, 22.71], [-2.01, -6.65, 23.66], [-0.0, -3.31, 24.66], [-2.07, -2.35, 24.96], [-4.05, -13.06, 6.9], [-2.02, -12.05, 7.04], [-4.05, -8.75, 7.98], [-4.04, -12.37, 9.02], [-2.02, -11.19, 9.29], [-2.02, -7.36, 10.66], [-2.02, -12.92, 10.97], [-4.05, -9.84, 11.99], [-2.02, -6.77, 12.95], [-2.02, -12.41, 13.3], [-2.02, -8.49, 14.53], [-4.05, -7.38, 14.88], [-4.05, -11.06, 15.85], [-2.02, -7.99, 16.81], [-4.05, -6.88, 17.16], [-2.02, -9.71, 18.39], [-4.05, -8.6, 18.74], [-4.05, -12.27, 19.71], [-2.01, -9.2, 20.7], [-4.05, -8.03, 21.05], [-2.01, -10.91, 22.42], [-4.05, -9.76, 22.63], [-4.05, -13.4, 23.63], [-2.0, -10.06, 24.58], [-4.02, -9.05, 24.84], [-8.09, -13.06, 6.9], [-6.07, -12.05, 7.04], [-8.09, -8.75, 7.98], [-8.09, -12.37, 9.02], [-6.07, -11.19, 9.29], [-6.07, -7.36, 10.66], [-6.07, -12.92, 10.97], [0.0, -9.84, 11.99], [-6.07, -6.77, 12.95], [-6.07, -12.41, 13.3], [-6.07, -8.49, 14.53], [0.0, -7.38, 14.88], [-0.0, -11.06, 15.85], [-6.07, -7.99, 16.81], [-0.0, -6.88, 17.16], [-6.07, -9.71, 18.39], [0.0, -8.6, 18.74], [-0.0, -12.27, 19.71], [-6.07, -9.2, 20.7], [-8.09, -8.02, 21.06], [-6.06, -10.92, 22.43], [-8.07, -9.73, 22.69], [-0.02, -13.38, 23.7], [-6.06, -10.09, 24.64], [-8.07, -9.09, 24.9], [-0.09, -8.07, 50.6], [-5.3, -11.45, 50.7], [-6.68, -9.81, 49.29], [-6.67, -6.35, 49.28], [-2.63, -8.08, 49.0], [-0.15, -4.71, 47.87], [-5.43, -8.08, 47.68], [-4.16, -11.46, 46.71], [-1.25, -8.08, 46.6], [-2.79, -6.39, 45.22], [-2.81, -9.76, 45.24], [-6.84, -11.45, 45.22], [-4.29, -8.08, 43.85], [-1.42, -11.43, 43.74], [-0.14, -8.09, 42.68], [-5.36, -11.45, 42.58], [-6.84, -9.76, 41.19], [-6.86, -6.39, 41.21], [-2.8, -8.08, 41.19], [-0.24, -11.45, 39.82], [-5.46, -8.06, 39.71], [-4.19, -11.47, 38.65], [-1.31, -8.08, 38.55], [-2.79, -6.39, 37.16], [-2.81, -9.76, 37.18], [-6.84, -11.45, 37.16], [-4.29, -8.08, 35.79], [-1.42, -11.43, 35.68], [-0.14, -8.09, 34.62], [-5.36, -11.45, 34.52], [-6.84, -9.76, 33.13], [-6.86, -6.39, 33.15], [-2.8, -8.08, 33.14], [-0.3, -11.44, 31.73], [-5.5, -8.07, 31.66], [-4.24, -11.47, 30.69], [-1.4, -8.07, 30.4], [-2.98, -6.41, 29.11], [-3.01, -9.73, 29.12], [-6.98, -11.44, 29.32], [-4.65, -8.04, 27.94], [-1.54, -11.4, 27.67], [-0.09, -1.33, 50.6], [-5.3, -4.71, 50.7], [-6.68, -3.06, 49.29], [-6.67, -13.09, 49.28], [-2.63, -1.34, 49.0], [-0.15, -11.45, 47.87], [-5.43, -1.34, 47.68], [-4.16, -4.72, 46.71], [-1.25, -1.34, 46.6], [-2.79, -13.13, 45.22], [-2.81, -3.02, 45.24], [-6.84, -4.71, 45.22], [-4.29, -1.33, 43.85], [-1.42, -4.69, 43.74], [-0.14, -1.35, 42.68], [-5.36, -4.71, 42.58], [-6.84, -3.02, 41.19], [-6.86, -13.13, 41.21], [-2.8, -1.33, 41.19], [-0.24, -4.71, 39.82], [-5.46, -1.32, 39.71], [-4.19, -4.72, 38.65], [-1.31, -1.34, 38.55], [-2.79, -13.13, 37.16], [-2.81, -3.02, 37.18], [-6.84, -4.71, 37.16], [-4.29, -1.33, 35.79], [-1.42, -4.69, 35.68], [-0.14, -1.35, 34.62], [-5.36, -4.71, 34.52], [-6.84, -3.02, 33.13], [-6.86, -13.13, 33.15], [-2.8, -1.33, 33.14], [-0.28, -4.7, 31.71], [-5.5, -1.32, 31.63], [-4.2, -4.68, 30.71], [-1.34, -1.33, 30.41], [-2.91, -13.13, 29.13], [-2.87, -3.04, 29.11], [-6.88, -4.72, 29.34], [-4.25, -1.36, 27.67], [-1.49, -4.77, 27.65]], "relaxed_positions_A": [[-6.07, -6.32, 6.9], [-4.05, -5.31, 7.04], [-6.07, -2.01, 7.98], [-6.07, -5.63, 9.02], [-4.05, -4.45, 9.29], [-4.05, -0.62, 10.66], [-4.05, -6.17, 10.97], [-6.07, -3.1, 11.99], [-4.05, -0.03, 12.95], [-4.05, -5.66, 13.3], [-4.05, -1.75, 14.53], [-6.07, -0.64, 14.88], [-6.07, -4.31, 15.85], [-4.05, -1.25, 16.81], [-6.07, -0.14, 17.16], [-4.05, -2.97, 18.39], [-6.07, -1.85, 18.74], [-6.07, -5.53, 19.71], [-4.05, -2.47, 20.68], [-6.07, -1.31, 20.99], [-4.05, -4.13, 22.4], [-6.08, -2.99, 22.61], [-6.09, -6.62, 23.53], [-4.07, -3.32, 24.57], [-6.08, -2.25, 24.7], [-2.02, -6.32, 6.9], [-8.09, -5.31, 7.04], [-2.02, -2.01, 7.98], [-2.02, -5.63, 9.02], [-8.09, -4.45, 9.29], [-0.0, -0.62, 10.66], [-8.09, -6.17, 10.97], [-2.02, -3.1, 11.99], [0.0, -0.03, 12.95], [0.0, -5.66, 13.3], [-8.09, -1.75, 14.53], [-2.02, -0.64, 14.88], [-2.02, -4.31, 15.85], [0.0, -1.25, 16.81], [-2.02, -0.14, 17.16], [-8.09, -2.97, 18.39], [-2.02, -1.85, 18.74], [-2.02, -5.53, 19.71], [-0.01, -2.47, 20.68], [-2.03, -1.31, 21.0], [-0.01, -4.11, 22.42], [-2.03, -2.99, 22.62], [-2.01, -6.63, 23.54], [-0.01, -3.27, 24.62], [-2.06, -2.27, 24.73], [-4.05, -13.06, 6.9], [-2.02, -12.05, 7.04], [-4.05, -8.75, 7.98], [-4.04, -12.37, 9.02], [-2.02, -11.19, 9.29], [-2.02, -7.36, 10.66], [-2.02, -12.92, 10.97], [-4.05, -9.84, 11.99], [-2.02, -6.77, 12.95], [-2.02, -12.41, 13.3], [-2.02, -8.49, 14.53], [-4.05, -7.38, 14.88], [-4.05, -11.06, 15.85], [-2.02, -7.99, 16.81], [-4.05, -6.88, 17.16], [-2.02, -9.71, 18.39], [-4.05, -8.6, 18.74], [-4.05, -12.27, 19.71], [-2.02, -9.21, 20.67], [-4.05, -8.05, 20.98], [-2.02, -10.87, 22.39], [-4.05, -9.76, 22.55], [-4.05, -13.37, 23.48], [-2.02, -10.01, 24.58], [-4.04, -8.96, 24.65], [-8.09, -13.06, 6.9], [-6.07, -12.05, 7.04], [-8.09, -8.75, 7.98], [-8.09, -12.37, 9.02], [-6.07, -11.19, 9.29], [-6.07, -7.36, 10.66], [-6.07, -12.92, 10.97], [0.0, -9.84, 11.99], [-6.07, -6.77, 12.95], [-6.07, -12.41, 13.3], [-6.07, -8.49, 14.53], [0.0, -7.38, 14.88], [0.0, -11.06, 15.85], [-6.07, -7.99, 16.81], [0.0, -6.88, 17.16], [-6.07, -9.71, 18.39], [0.0, -8.6, 18.74], [0.0, -12.27, 19.71], [-6.07, -9.21, 20.67], [-8.09, -8.04, 20.98], [-6.07, -10.87, 22.39], [-8.09, -9.73, 22.6], [-0.02, -13.37, 23.59], [-6.06, -10.02, 24.58], [-8.08, -9.0, 24.68], [-0.08, -8.07, 50.43], [-5.29, -11.45, 50.52], [-6.67, -9.81, 49.11], [-6.66, -6.35, 49.1], [-2.62, -8.08, 48.82], [-0.14, -4.71, 47.69], [-5.42, -8.08, 47.5], [-4.15, -11.46, 46.53], [-1.24, -8.08, 46.42], [-2.78, -6.39, 45.04], [-2.8, -9.76, 45.06], [-6.84, -11.45, 45.04], [-4.28, -8.08, 43.67], [-1.41, -11.43, 43.56], [-0.13, -8.09, 42.5], [-5.35, -11.45, 42.4], [-6.83, -9.76, 41.01], [-6.85, -6.39, 41.03], [-2.79, -8.08, 41.02], [-0.24, -11.45, 39.64], [-5.45, -8.06, 39.53], [-4.18, -11.47, 38.47], [-1.3, -8.08, 38.38], [-2.78, -6.39, 36.98], [-2.8, -9.76, 37.0], [-6.84, -11.45, 36.99], [-4.28, -8.08, 35.61], [-1.41, -11.43, 35.5], [-0.13, -8.09, 34.44], [-5.35, -11.45, 34.35], [-6.83, -9.76, 32.95], [-6.85, -6.39, 32.97], [-2.79, -8.08, 32.96], [-0.28, -11.44, 31.57], [-5.47, -8.07, 31.49], [-4.16, -11.48, 30.52], [-1.37, -8.05, 30.28], [-2.94, -6.4, 28.9], [-2.94, -9.73, 28.96], [-7.03, -11.44, 29.14], [-4.58, -8.08, 27.78], [-1.41, -11.39, 27.51], [-0.08, -1.33, 50.43], [-5.29, -4.71, 50.52], [-6.67, -3.06, 49.11], [-6.66, -13.09, 49.1], [-2.62, -1.34, 48.82], [-0.14, -11.45, 47.69], [-5.42, -1.34, 47.5], [-4.15, -4.72, 46.53], [-1.24, -1.34, 46.42], [-2.78, -13.13, 45.04], [-2.8, -3.02, 45.06], [-6.84, -4.7, 45.04], [-4.28, -1.33, 43.67], [-1.41, -4.69, 43.56], [-0.13, -1.35, 42.5], [-5.35, -4.71, 42.4], [-6.83, -3.02, 41.01], [-6.85, -13.13, 41.03], [-2.79, -1.33, 41.02], [-0.24, -4.71, 39.64], [-5.45, -1.32, 39.53], [-4.18, -4.72, 38.47], [-1.3, -1.34, 38.38], [-2.78, -13.13, 36.98], [-2.8, -3.02, 37.0], [-6.84, -4.7, 36.99], [-4.28, -1.33, 35.61], [-1.41, -4.69, 35.5], [-0.13, -1.35, 34.44], [-5.35, -4.71, 34.35], [-6.83, -3.02, 32.95], [-6.85, -13.13, 32.97], [-2.79, -1.33, 32.96], [-0.25, -4.7, 31.57], [-5.47, -1.32, 31.47], [-4.25, -4.69, 30.46], [-1.33, -1.36, 30.3], [-2.85, -13.14, 28.96], [-2.86, -3.05, 28.92], [-6.91, -4.73, 28.97], [-4.14, -1.32, 27.45], [-1.44, -4.77, 27.45]], "largest_force_eV_per_A": 0.028}, "notes_on_the_results": {"warnings": ["The slab of Nd₂O₂Te carries a field, by which its levels are put 0.18 eV higher at the interface than in its middle. The values are less sure for that.", "In r²SCAN's narrower gaps the two crystals' bands overlap, so charge that passes between them may make the offsets too small."]}, "run_times": ["structure search with the learned potential PET-MAD and D3 (184 atoms): 273 s on 16 vCPUs (AMD EPYC).", "r²SCAN+rVV10 potentials and edges of a bulk crystal in our DFT code, 2 runs (5 to 7 atoms): 7 to 9 s each on 16 vCPUs (Intel Xeon).", "HSE06 band edges of a bulk crystal in our DFT code (5 atoms): 28 s on 16 vCPUs (AMD EPYC).", "HSE06 band edges of a bulk crystal in our DFT code (7 atoms): 8 s on 16 vCPUs (AMD EPYC).", "r²SCAN+rVV10 relaxation of a slab in our DFT code, 3 runs (84 to 184 atoms): 71 to 2,140 s each on 16 vCPUs (AMD EPYC).", "r²SCAN+rVV10 single point of a slab in our DFT code, 3 runs (84 to 184 atoms): 58 to 897 s each on 16 vCPUs (AMD EPYC, Intel Xeon)."]}